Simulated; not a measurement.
{"material": "amorphous Y₄₅Si₃₃Al₂₂ oxide", "family": "silicate, aluminate and oxynitride glasses", "design": {"Al": 22, "Mg": 0, "Sr": 0, "La": 0, "Y": 45, "Sc": 0, "Ta": 0, "Ti": 0, "nitrogen": 0}, "nominal_atomic_percent": {"Y": 16.89, "Si": 12.38, "Al": 8.26, "O": 62.48}, "method": "One small cell of this glass, which a learned potential quenched from the melt. r²SCAN in the DFT code relaxed the atoms without spin, in a cell whose volume the potential had set, and HSE06 was run on the result. A gap lies between a cell's highest filled and lowest empty levels at Γ, so tail and defect states count. The formation energy is from the elements' crystals and O₂ and N₂ molecules, with no correction. The quench is many orders of magnitude faster than any real melt's, and the glass has no hydrogen or pores, so a deposited film may be denser or lighter. This composition may crystallise or unmix when it is really melted.", "check_against_measurements": "None of these values has been checked against measurements.", "atoms_in_the_cell": {"Al": 7, "O": 50, "Si": 10, "Y": 13}, "shows_crystalline_order": false, "formation_energy_ev_per_atom": -3.372, "r2scan_gap_ev": 4.512, "hse06_gap_ev": 5.577, "relaxation": {"converged": true, "steps": 8, "energy_change_ev": -0.092, "largest_force_left_ev_per_angstrom": 0.031}, "structure_from_the_learned_potential": {"cubic_cell_side_angstrom": 10.171, "positions_angstrom": {"Al": [[0.542, 0.922, 8.484], [1.985, 8.309, 7.817], [6.124, 2.484, 0.465], [0.525, 3.047, 3.531], [9.457, 9.246, 6.361], [1.047, 5.5, 8.851], [0.129, 5.698, 1.597]], "O": [[2.183, 3.777, 3.301], [0.405, 1.09, 0.078], [0.872, 1.585, 2.663], [6.663, 6.096, 2.285], [1.301, 7.3, 9.135], [4.617, 3.195, 9.765], [5.243, 0.719, 7.191], [9.421, 2.062, 7.352], [1.834, 6.116, 2.013], [4.621, 5.423, 8.115], [8.931, 2.343, 4.25], [1.814, 2.223, 7.895], [1.689, 6.057, 4.683], [8.146, 0.504, 5.794], [5.315, 0.808, 0.146], [4.026, 5.372, 3.768], [5.512, 8.801, 5.627], [3.401, 7.598, 7.057], [0.722, 2.9, 5.437], [9.891, 8.106, 4.071], [7.177, 4.22, 7.123], [9.826, 4.443, 2.761], [6.867, 9.091, 9.241], [0.827, 8.193, 6.449], [5.36, 8.557, 1.448], [1.541, 4.787, 7.134], [9.45, 9.8, 8.145], [3.201, 0.13, 5.533], [7.472, 8.678, 3.235], [5.389, 1.029, 4.493], [2.502, 4.826, 9.612], [9.339, 7.235, 1.6], [9.586, 5.802, 7.933], [5.761, 6.164, 5.813], [8.344, 7.905, 6.811], [6.148, 3.814, 4.672], [1.974, 9.961, 8.406], [6.416, 2.297, 2.261], [3.452, 8.034, 3.303], [9.277, 9.908, 2.075], [6.938, 4.24, 0.659], [0.331, 0.353, 5.518], [7.125, 6.444, 9.605], [4.279, 8.841, 9.344], [8.108, 5.39, 4.866], [10.063, 5.016, 0.021], [1.65, 9.439, 1.751], [4.719, 5.76, 0.512], [3.32, 3.322, 5.948], [7.432, 2.208, 9.466]], "Si": [[8.999, 8.382, 2.735], [9.537, 1.674, 5.712], [4.082, 4.747, 9.481], [2.433, 5.411, 3.38], [6.364, 5.79, 0.725], [5.571, 9.353, 0.073], [0.551, 0.468, 1.557], [6.804, 4.888, 5.732], [1.835, 3.244, 6.636], [4.798, 0.088, 5.707]], "Y": [[7.372, 0.723, 3.599], [1.842, 9.006, 4.429], [3.684, 1.099, 8.671], [5.582, 7.579, 7.628], [7.633, 4.141, 2.998], [8.319, 4.174, 8.914], [8.952, 7.685, 8.99], [4.305, 2.943, 3.982], [9.858, 6.329, 5.792], [3.072, 7.908, 1.127], [5.546, 7.522, 3.653], [7.444, 0.772, 7.952], [3.524, 5.654, 6.138]]}}, "structure_relaxed_by_dft": {"cubic_cell_side_angstrom": 10.171, "positions_angstrom": {"Al": [[0.559, 0.879, 8.462], [2.012, 8.301, 7.814], [6.114, 2.478, 0.453], [0.519, 3.041, 3.52], [9.455, 9.235, 6.277], [1.057, 5.506, 8.872], [0.138, 5.699, 1.618]], "O": [[2.188, 3.759, 3.304], [0.4, 1.047, 0.058], [0.868, 1.588, 2.64], [6.674, 6.097, 2.271], [1.319, 7.301, 9.127], [4.616, 3.201, 9.762], [5.244, 0.702, 7.198], [9.328, 2.125, 7.327], [1.846, 6.104, 2.03], [4.612, 5.421, 8.113], [8.922, 2.336, 4.223], [1.774, 2.205, 7.871], [1.707, 6.045, 4.685], [8.163, 0.487, 5.755], [5.295, 0.792, 0.148], [4.035, 5.353, 3.749], [5.544, 8.817, 5.622], [3.411, 7.608, 7.005], [0.694, 2.929, 5.433], [9.843, 8.214, 4.182], [7.146, 4.317, 7.144], [9.819, 4.435, 2.763], [6.858, 9.097, 9.229], [0.834, 8.185, 6.463], [5.349, 8.555, 1.441], [1.585, 4.778, 7.167], [9.461, 9.801, 8.089], [3.215, 0.115, 5.545], [7.462, 8.692, 3.261], [5.383, 1.043, 4.514], [2.506, 4.824, 9.646], [9.365, 7.225, 1.728], [9.61, 5.8, 7.914], [5.731, 6.186, 5.78], [8.339, 7.889, 6.794], [6.144, 3.818, 4.689], [2.0, 9.948, 8.407], [6.351, 2.323, 2.269], [3.479, 8.025, 3.318], [9.285, 9.902, 2.088], [6.955, 4.23, 0.649], [0.364, 0.395, 5.566], [7.146, 6.444, 9.602], [4.282, 8.81, 9.327], [8.084, 5.404, 4.857], [10.048, 5.065, 0.03], [1.667, 9.444, 1.756], [4.745, 5.757, 0.501], [3.298, 3.306, 5.935], [7.431, 2.186, 9.469]], "Si": [[8.997, 8.402, 2.797], [9.517, 1.687, 5.701], [4.08, 4.75, 9.487], [2.439, 5.387, 3.385], [6.386, 5.779, 0.711], [5.557, 9.34, 0.055], [0.556, 0.452, 1.55], [6.784, 4.919, 5.728], [1.819, 3.242, 6.626], [4.806, 0.085, 5.712]], "Y": [[7.346, 0.724, 3.61], [1.875, 8.99, 4.464], [3.691, 1.104, 8.67], [5.577, 7.578, 7.63], [7.624, 4.149, 2.988], [8.319, 4.158, 8.901], [8.971, 7.685, 8.938], [4.312, 2.945, 3.967], [9.861, 6.311, 5.803], [3.078, 7.903, 1.149], [5.555, 7.501, 3.678], [7.454, 0.755, 7.933], [3.518, 5.633, 6.14]]}}, "run_times": ["a learned potential's quench at 7 K/ps in LAMMPS, 4 melts to a run, 4 runs (397 to 400 atoms): 3,165 to 3,551 s each on 4 vCPUs (AMD EPYC).", "a learned potential's quench of 6 small cells in LAMMPS (80 atoms): 205 s on 4 vCPUs (AMD EPYC).", "r²SCAN relaxation, 6 runs (80 atoms): 21 to 64 s each on 16 vCPUs (AMD EPYC).", "r²SCAN single point, 6 runs (80 atoms): 6 to 15 s each on 16 vCPUs (AMD EPYC, Intel Xeon).", "HSE06 single point, 6 runs (80 atoms): 12 to 57 s each on 16 vCPUs (AMD EPYC, Intel Xeon)."]}